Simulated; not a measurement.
{"series": "The size of vanadium on a site of In in crystals with a gap, at the charge 0", "what_changes": "the host", "about": "These values are gathered from the members' own records, and the series may have further members that aren't given here. A pair of members is compared in the methods that have both. The methods disagree on it if two put it in opposite orders, each by more than any stated margin, and it's otherwise too close to tell if one is within that margin. Signs are counted likewise. A percentage is null where the mean size is within the margin. Agreement between methods doesn't show that they're right.", "quantities": [{"quantity": "the relaxation volume, in Å³", "methods_and_checks": ["Plane-wave PAW DFT, from supercells' stresses, with each method on its own lattice. Against measurements, and as a share of their mean size, HSE06 missed the volumes of 12 dopants in Si, Ge, GaAs and diamond by 20% on average, the pressure shifts of 16 levels in Si, Ge, GaAs and InP by 19%, and the traceless dipoles of 6 defects in Si and diamond by 26%, with every clear sign right. Most of those levels' shifts are largely the band's own. No other host was checked, and so no oxide or nitride."], "members": [{"member": "bixbyite In2O3", "HSE06": -7.1, "DD-r²SCAN": -6.6, "r²SCAN": -7.1}, {"member": "zinc-blende InP", "HSE06": -9.8, "DD-r²SCAN": -9.8, "r²SCAN": -10.7}], "agreement": {"margin": 0.7, "all methods": {"on_each_member's_sign": {"agree": 2, "disagree": 0}, "on_each_pair's_order": {"agree": 1, "disagree": 0}}, "DD-r²SCAN against HSE06": {"on_each_member's_sign": {"agree": 2, "disagree": 0}, "on_each_pair's_order": {"agree": 1, "disagree": 0}, "mean_difference": 0.25, "mean_absolute_difference_as_percent_of_the_mean_size": 3.0, "mean_absolute_difference_in_changes_between_members_as_percent_of_their_mean_size": 18.5}, "r²SCAN against HSE06": {"on_each_member's_sign": {"agree": 2, "disagree": 0}, "on_each_pair's_order": {"agree": 1, "disagree": 0}, "mean_difference": -0.45, "mean_absolute_difference_as_percent_of_the_mean_size": 5.3, "mean_absolute_difference_in_changes_between_members_as_percent_of_their_mean_size": 33.3}}}]}